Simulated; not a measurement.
{"subject": "a clean grain boundary", "material": "NiAl (CsCl type)", "boundary": "Σ3 (552)/(112)[1-10] asymmetric tilt boundary", "method": "Plane-wave PAW DFT in our DFT code, at 0 K, without vibrations or spin–orbit coupling. The cell is a periodic bicrystal of 134 atoms, with two equivalent boundaries about 13 Å apart. r²SCAN relaxed its atoms (to 0.01 eV/Å, from a shaken start in place of the program's test for saddles) and its third vector, with the other two held at r²SCAN's bulk lattice. The boundary's energy is the bicrystal's excess over the perfect crystal, on the same k-points in the plane. The work of separation is the energy to part one boundary into two faces in the same repeat, so it has no plastic work and no larger reconstruction. The faces are as the cut leaves them, and may keep part of the boundary. r²SCAN relaxed the faces on a coarser mesh, and their energy is on the bicrystal's. The values in PBEsol and RPBE are single points on r²SCAN's structures, scaled evenly to each method's own bulk volume. The bicrystal's mesh has 64 k-points, a Gaussian smearing of 0.15 eV is extrapolated to none, and the smooth cutoff's middle is 480 eV in r²SCAN, 450 eV in PBEsol and 450 eV in RPBE. The search for lower electronic states was on for these energies.", "search": "Potentials only proposed the structures. 3,823 trials, many with annealing, varied the grains' slide and the boundary's number of atoms, in one coincidence cell alone, at the crystal's own composition. Most ran on the learned potential NEP89, and the learned potential PET-MAD ranked the best. The first two searches, which were independent, did not end on the same energy. r²SCAN relaxed 3 candidates, and this is the lowest that ended soundly, or the simplest within 0.003 J/m² plus 0.7% of it. The cut is the weakest that the potential found among 113 flat and wavy ones, with the two weakest compared in r²SCAN.", "lab_check": "Our energies of conducting compounds' boundaries have no lab check, as we found no usable measurement.", "our_tests": "These are of samples from all our crystals. Of 62 boundaries searched again, about three times as long and from other seeds, 4 fell by 3 to 5% in energy and no other by over 1%. In 30, grains 1.7 times as thick changed the energy by 1.3% on average (at most 6.5%), and the excess volume by 0.03 Å (10% of its mean). Relaxing 13 again, with no symmetry and the program's own tolerances and test for saddles, left 12 within 0.5%, while one grain of the other transformed. On six, VASP's r²SCAN was within 3% of our DFT code's in the work of separation, and in the energy within 4%, or 0.003 J/m² for a twin of 0.02.", "doubts": ["Its work of separation is an upper bound, as a larger repeat or a further search may find a weaker cut.", "Some of these results are doubtful; see the notes after them."], "geometry": {"disorientation_deg": 60.0, "lower_grain's_directions": {"x": "[1-10]", "y": "[11-5]"}, "r²SCAN_lattice_constants_A": [2.864, 2.864, 2.864], "in_series": ["the misorientation of the (111) twin, on other planes through [1-10], at 19.5° (the plane's inclination to (111))"]}, "boundary_energy_J_m2": {"r²SCAN": 0.836, "PBEsol": 0.752, "RPBE": 0.688}, "r²SCAN_form": {"about": "A bond joins unlike atoms within 3.1 Å, so any between like atoms go uncounted. An atom is disturbed if its nearest shells, of twelve or more atoms, lie, as a root mean square, over a tenth of the shortest bond from their places in either grain. A hole's radius is the distance from its middle to the nearest nucleus. Counts are for one boundary.", "excess_volume_A3_per_A2": 0.33, "repeat_in_coincidence_cells": 1, "repeat's_area_A2": 60.3, "the_boundary's_plane_is": "no mirror or glide plane", "disturbed_atoms_per_nm2": 41.5, "net_bonds_missing_per_nm2": 14.9, "bonds_cut_in_separation_per_nm2": 29.9, "shortest_distances_A": {"bicrystal": {"Al–Al": 2.6, "Al–Ni": 2.33, "Ni–Ni": 2.37}, "bulk": {"Al–Al": 2.86, "Al–Ni": 2.48, "Ni–Ni": 2.86}}, "roomiest_hole's_radius_A": {"bicrystal": 2.0, "bulk": 1.6}}, "r²SCAN_sites": {"about": "The 12 most disturbed of the boundary's unlike sites, and then the bulk's.", "columns": ["element", "height_over_the_boundary_A", "in_each_repeat", "bonds", "shortest_bond_A", "mean_bond_A", "voronoi_volume_A3"], "rows": [["Al", 1.1, 1, 8, 2.61, 2.62, 14.1], ["Al", -1.21, 1, 8, 2.58, 2.61, 14.1], ["Al", -0.06, 1, 8, 2.59, 2.61, 13.9], ["Ni", 0.03, 1, 8, 2.45, 2.53, 12.1], ["Ni", 0.36, 1, 7, 2.36, 2.48, 11.9], ["Ni", 2.61, 1, 7, 2.35, 2.47, 11.7], ["Ni", -0.79, 1, 7, 2.35, 2.49, 11.8], ["Ni", 0.29, 1, 7, 2.36, 2.49, 11.8], ["Ni", -1.93, 1, 7, 2.36, 2.49, 11.8], ["Ni", 1.44, 1, 7, 2.36, 2.49, 11.8], ["Ni", -0.82, 1, 7, 2.33, 2.57, 11.7], ["Al", 0.03, 1, 7, 2.39, 2.52, 12.9], ["Ni", "bulk", null, 8, 2.48, 2.48, 11.7], ["Al", "bulk", null, 8, 2.48, 2.48, 11.7]]}, "r²SCAN_other_forms": [{"repeat_in_coincidence_cells": 1, "boundary_energy_J_m2": 1.133, "excess_volume_A3_per_A2": 0.34}, {"repeat_in_coincidence_cells": 1, "boundary_energy_J_m2": 1.155, "excess_volume_A3_per_A2": 0.47}], "r²SCAN_structure": {"about": "The relaxed bicrystal, in Cartesian Å. One boundary lies at z = 13.39, and the other at about 1.", "cell": [[4.05, 0.0, 0.0], [0.0, 14.881, 0.0], [2.025, 4.016, 26.771]], "atoms": ["Ni 1.01 5.51 0.49", "Ni 1.01 12.88 0.56", "Al 1.01 0.39 0.75", "Al 3.04 4.23 0.82", "Ni 1.01 2.84 0.82", "Al 1.01 10.29 0.91", "Ni 3.04 8.80 1.65", "Ni 3.04 1.31 1.67", "Al 1.01 7.51 1.80", "Al 3.04 13.61 2.06", "Ni 3.04 6.15 2.24", "Al 1.01 4.65 2.69", "Ni 1.01 12.08 2.79", "Al 3.04 10.80 2.96", "Ni 3.04 3.29 3.12", "Al 1.01 1.83 3.22", "Ni 1.01 9.43 3.36", "Al 3.04 8.01 3.86", "Ni 3.04 15.39 3.95", "Al 1.01 14.06 4.15", "Ni 1.01 6.64 4.18", "Ni 3.04 12.70 4.50", "Al 3.04 5.24 4.58", "Ni 1.01 3.79 4.97", "Al 1.01 11.30 5.02", "Ni 3.04 9.94 5.35", "Al 3.04 2.45 5.38", "Ni 1.01 1.08 5.69", "Al 1.01 8.56 5.75", "Ni 3.04 7.16 6.16", "Al 3.04 14.58 6.18", "Al 1.01 5.77 6.52", "Ni 1.01 13.23 6.53", "Ni 3.04 4.39 6.90", "Al 3.04 11.87 6.91", "Al 1.01 3.01 7.33", "Ni 1.01 10.49 7.34", "Ni 3.04 1.65 7.71", "Al 3.04 9.11 7.72", "Al 1.01 15.18 8.06", "Ni 1.01 7.72 8.08", "Al 3.04 6.32 8.49", "Ni 3.04 13.80 8.55", "Al 1.01 12.43 8.86", "Ni 1.01 4.94 8.89", "Al 3.04 3.58 9.22", "Ni 3.04 11.09 9.27", "Al 1.01 9.64 9.66", "Ni 1.01 2.18 9.74", "Ni 3.04 8.24 10.06", "Al 3.04 15.71 10.09", "Ni 1.01 14.37 10.29", "Al 1.01 6.87 10.38", "Ni 3.04 5.45 10.88", "Al 3.04 13.05 11.02", "Ni 1.01 11.59 11.12", "Al 1.01 4.08 11.28", "Ni 3.04 2.80 11.45", "Al 3.04 10.23 11.55", "Ni 1.01 8.73 12.00", "Al 1.01 16.15 12.18", "Al 3.04 7.37 12.44", "Ni 1.01 13.57 12.57", "Ni 1.01 6.08 12.59", "Al 3.04 4.59 13.33", "Al 5.06 10.65 13.42", "Ni 3.04 12.04 13.42", "Al 3.04 14.49 13.49", "Ni 3.04 16.88 13.68", "Ni 3.04 9.37 13.75", "Al 5.06 7.88 14.48", "Al 5.06 2.90 14.60", "Ni 5.06 15.33 14.62", "Al 5.06 12.86 14.79", "Ni 5.06 5.28 14.83", "Al 3.04 11.02 15.68", "Al 3.04 6.17 15.76", "Ni 3.04 3.70 15.77", "Al 3.04 16.05 15.89", "Ni 3.04 13.57 15.90", "Ni 3.04 8.54 16.00", "Ni 5.06 6.99 16.94", "Al 5.06 9.46 16.94", "Ni 5.06 16.91 16.97", "Al 5.06 14.44 17.02", "Ni 5.06 11.93 17.04", "Al 5.06 4.48 17.04", "Ni 3.04 10.28 18.10", "Ni 3.04 5.32 18.13", "Al 3.04 2.84 18.16", "Al 3.04 12.74 18.17", "Ni 3.04 15.21 18.20", "Al 3.04 7.77 18.22", "Ni 5.06 8.62 19.32", "Al 5.06 6.14 19.32", "Al 5.06 16.07 19.33", "Ni 5.06 13.57 19.34", "Al 5.06 11.08 19.35", "Ni 5.06 3.65 19.36", "Ni 3.04 11.92 20.48", "Al 3.04 4.50 20.48", "Al 3.04 9.45 20.51", "Ni 3.04 16.89 20.51", "Al 3.04 14.40 20.53", "Ni 3.04 6.97 20.53", "Ni 5.06 15.25 21.65", "Al 5.06 7.81 21.67", "Ni 5.06 5.33 21.67", "Al 5.06 17.71 21.68", "Al 5.06 12.75 21.69", "Ni 5.06 10.28 21.69", "Al 3.04 11.12 22.79", "Ni 3.04 3.68 22.81", "Al 3.04 6.15 22.84", "Al 3.04 16.06 22.85", "Ni 3.04 13.57 22.88", "Ni 3.04 8.62 22.91", "Al 5.06 14.42 23.97", "Ni 5.06 6.97 23.97", "Al 5.06 4.46 23.99", "Ni 5.06 16.87 24.04", "Al 5.06 9.43 24.07", "Ni 5.06 11.91 24.08", "Ni 3.04 10.36 25.01", "Ni 3.04 5.33 25.12", "Al 3.04 17.72 25.12", "Ni 3.04 15.19 25.24", "Al 3.04 12.73 25.25", "Al 3.04 7.88 25.33", "Ni 5.06 13.62 26.19", "Al 5.06 6.04 26.22", "Ni 5.06 18.45 26.39", "Al 5.06 16.00 26.41", "Al 5.06 11.02 26.53"]}, "notes_on_the_results": {"doubts": ["Few or none of the search's random starts led straight to this form, so a lower one may well exist."]}, "run_times": ["search for the boundary's low forms, on the learned potential NEP89 (in LAMMPS) and the learned potential PET-MAD, 4 runs: 1,349 to 1,678 s each on 16 vCPUs (AMD EPYC).", "r²SCAN relaxation of the bulk, in our DFT code (2 atoms): 13 s on 16 vCPUs (AMD EPYC).", "r²SCAN relaxation of one form of the boundary, with single points of it and of the perfect crystal, in our DFT code, 3 runs (132 to 140 atoms): 217 to 364 s each on 32 vCPUs (AMD EPYC, Intel Xeon).", "r²SCAN single points of the bicrystal and the perfect crystal, in our DFT code, 3 runs (132 to 140 atoms): 1,939 to 2,702 s each on 32 vCPUs (AMD EPYC, Intel Xeon).", "search for the weakest cut, on the learned potential PET-MAD (134 atoms): 87 s on 16 vCPUs (AMD EPYC).", "r²SCAN relaxation and single point of the cleaved cell, in our DFT code, 2 runs (134 atoms): 852 to 880 s each on 32 vCPUs (Intel Xeon).", "PBEsol relaxation of the bulk, in our DFT code (2 atoms): 12 s on 16 vCPUs (AMD EPYC).", "PBEsol single points of the bicrystal and the perfect crystal, in our DFT code (134 atoms): 702 s on 32 vCPUs (AMD EPYC).", "PBEsol single point of the cleaved cell, in our DFT code (134 atoms): 284 s on 32 vCPUs (Intel Xeon).", "RPBE relaxation of the bulk, in our DFT code (2 atoms): 17 s on 16 vCPUs (AMD EPYC).", "RPBE single points of the bicrystal and the perfect crystal, in our DFT code (134 atoms): 1,213 s on 32 vCPUs (Intel Xeon).", "RPBE single point of the cleaved cell, in our DFT code (134 atoms): 277 s on 32 vCPUs (AMD EPYC)."]}